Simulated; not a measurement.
{"material": "P-6m2 MoP(0001) on P6₃/mmc WS₂(0001)", "family": "metals on semiconductors and insulators", "design": {"substrate": "WS2", "film": "MoP", "fit": 1}, "method": "One abrupt interface between two stoichiometric slabs in vacuum, at 0 K, with the film strained to the substrate. Indices are on the axes of each space group's standard setting. Each crystal was relaxed beforehand in r²SCAN+rVV10 in VASP. The learned potential PET-MAD ranked its faces and endings, and with D3 chose the arrangement, and but for magnetic metals and some other magnets set the film's thinning and inner displacements and each slab's far face, which DFT holds as they are. r²SCAN+rVV10 in our DFT code (PAW, 480 eV, dipole correction) relaxed up to 6 Å on each side of the interface, and the same atoms of each slab alone, for up to three pairs of endings. The values are those of the pair with the highest work of separation less the cost of its two cuts, which is the potential's less what the bare slabs gain in DFT. Band edges are those of the unstrained bulk crystals in HSE06, plus any spin–orbit shift from r²SCAN in VASP, lined up by the atoms' potentials in each slab's middle, and followed to the interface along any field there.", "check_against_measurements": {"summary": "The barriers were compared with published measurements on 249 pairs, whatever face was measured and with a pair's two barriers related by its measured gap, and were 0.45 eV off for electrons and 0.53 for holes (root mean square), with the largest misses on wide gaps. Their differences between two substrates under one metal beat predicting none, though for electrons only narrowly without the gaps of over 5 eV, but those between two metals on one substrate didn't: they were 0.44 eV off against 0.38, though 70% of those measured at 0.2 eV or more had the right sign. The works were compared with those of 62 pairs, mostly from liquid drops on ceramics or glass and then raised by 28% (the median by which the solid metals' calculated surface energies exceed their liquids' measured surface tensions), and were 0.76 J/m² too high on average, most of all on nitrides, SiC and diamond, and their differences were worse than predicting none (1.04 against 0.54 J/m²). The dipole is unchecked. Where two metals' barriers were calculated to differ by 0.65 eV or more, the measured difference was typically a third of that, so a ranking of metals is the calculation's, and may not hold in real contacts. The 25 electron barriers that were calculated at 0.6 eV or less, with 1.5 eV or more for holes, were 0.5 eV too low on average. About a fifth of the library was added after this comparison: most of its magnets, ordered alloys and semimetals, every crystal of over 24 atoms, and those with Pr, Nd or a noble gas. Eleven electron barriers with those metals, seven of them Cr's, were then 0.77 eV off, or 0.43 without Cr on BN, which was 2.2 eV too low. Three more were stopped unfinished.", "properties": {"electron barrier": {"bar": "missed, with an error in a change of substrate of 0.63 eV, against a bar of 0.40 and 1.31 for predicting no change", "least_change_taken_as_resolved": "0.65 eV"}, "hole barrier": {"bar": "missed, with an error in a change of substrate of 0.80 eV, against a bar of 0.40 and 1.71 for predicting no change", "least_change_taken_as_resolved": "0.8 eV"}}, "failed": {"a barrier's change between two metals on one substrate": "an error of 0.44 eV, against a bar of 0.40 and 0.38 for predicting no change", "work of separation": "an error in a change of 1.04 J/m², against a bar of 0.45 and 0.54 for predicting no change"}}, "known_limit": "Against measurements of liquid metals on crystals with a gap, this method's works of separation did worse than predicting no change. They are those of ideal, clean faces, and can be many times the measured ones, above all on diamond, SiC and nitrides.", "warnings": ["Nothing tests how far the two crystals would react in time, or whether this interface could be grown. Other faces, endings or oxygen contents can give very different values."], "caution": "Some of these results are doubtful; see the notes after them.", "substrate": {"formula": "WS2", "space_group": "P6_3/mmc", "lattice_lengths_A": [3.167, 3.167, 12.419], "face": "(0001)", "cells_in_the_ending": 1, "outer_planes_before_relaxing": "S, W at 1.6 Å", "on_the_relaxed_bare_face": "each element's outermost atom lies at a depth of 0.0 Å for S and 1.6 Å for W", "hse06_gap_eV": 1.5, "r2scan_rvv10_gap_without_spin_orbit_coupling_eV": 1.11, "spin_orbit_coupling_included": true, "bare_ionisation_energy_eV": 5.45, "bare_electron_affinity_eV": 3.95}, "film": {"formula": "MoP", "space_group": "P-6m2", "lattice_lengths_A": [3.229, 3.229, 3.18], "face": "(0001)", "cells_in_the_ending": 1, "outer_planes_before_relaxing": "Mo, P at 1.6 Å", "on_the_relaxed_bare_face": "each element's outermost atom lies at a depth of 0.0 Å for Mo and 1.4 Å for P", "note": "The lattice lengths are the unstrained crystal's, and the bare levels the strained film's.", "bare_work_function_eV": 4.25}, "fit": "1 cell of MoP(0001) on 1 of WS₂(0001), with [2-1-10] along [11-20], in 8.7 Å² and 20 atoms; the film is strained by −1.9% and −1.9% in the plane and +1.2% along its normal", "values": {"electron_barrier_eV": 0.59, "hole_barrier_eV": 0.92, "work_of_separation_J_per_m2": 2.38, "shortest_distance_across_A": 2.43, "interface_dipole_eV": -0.29}, "standard_errors": {}, "definitions": {"electron_barrier_eV": "The substrate's conduction edge less the Fermi level.", "hole_barrier_eV": "The Fermi level less the substrate's valence edge.", "work_of_separation_J_per_m2": "The energy to part the interface into two relaxed slabs, with the film still strained.", "shortest_distance_across_A": "The shortest distance between an atom of the substrate and one of the film.", "interface_dipole_eV": "How far joining raises the film's levels against the substrate's, from where a common vacuum level puts them."}, "search": ["the learned potential PET-MAD, with D3's dispersion, relaxed 32 placings of 2 pairs of endings, and has a work of separation of 2.69 J/m² for this one", "WS₂ ends, before relaxing and in one cell of its face, in S, W at 1.6 Å", "MoP ends, before relaxing and in one cell of its face, in Mo, P at 1.6 Å"], "other_endings": [], "bonding": "shortest distance across 2.43 Å (Mo–S, the film's atom first); contacts within 1.17 times their covalent radii and 0.7 Å of both atoms' shortest: Mo–S 11.5 per nm² at 2.43 Å", "structure": {"cell_A": [[3.167, 0.0, 0.0], [-1.584, 2.743, 0.0], [0.0, 0.0, 50.4]], "symbols": "S W S S W S S W S S W S P Mo P Mo P Mo P Mo", "substrate_atoms": 12, "positions_from_the_learned_potential_A": [[1.58, 0.91, 7.56], [-0.0, 1.83, 9.13], [1.58, 0.91, 10.69], [-0.0, 1.83, 13.74], [1.58, 0.91, 15.3], [-0.0, 1.83, 16.86], [1.58, 0.91, 19.95], [-0.0, 1.83, 21.51], [1.58, 0.91, 23.07], [1.59, 2.73, 26.08], [0.0, 1.82, 27.63], [1.59, 2.74, 29.22], [1.57, 0.89, 42.84], [1.58, 2.72, 41.21], [1.57, 0.89, 39.61], [1.57, 2.72, 37.99], [1.57, 0.89, 36.37], [1.57, 2.72, 34.78], [1.57, 0.9, 33.1], [1.57, 2.73, 31.6]], "relaxed_positions_A": [[1.58, 0.91, 7.56], [-0.0, 1.83, 9.13], [1.58, 0.91, 10.69], [0.0, 1.83, 13.74], [1.58, 0.91, 15.3], [0.0, 1.83, 16.86], [1.58, 0.91, 19.95], [0.0, 1.83, 21.51], [1.58, 0.91, 23.07], [1.58, 2.73, 26.13], [-0.01, 1.82, 27.68], [1.57, 2.73, 29.26], [1.58, 0.89, 42.89], [1.58, 2.72, 41.27], [1.58, 0.89, 39.67], [1.58, 2.72, 38.05], [1.58, 0.89, 36.43], [1.58, 2.72, 34.84], [1.58, 0.9, 33.15], [1.58, 2.73, 31.69]], "largest_force_eV_per_A": 0.044}, "notes_on_the_results": {"warnings": ["The joined cell has rearranged, moving an atom of W in WS₂ by 1.8 Å, and another search could end elsewhere.", "Alone, the slab of WS₂ has rearranged, moving an atom of S by 1.8 Å, much as in the joined cell. Its bare levels are that slab's, and the work is measured against it."]}, "run_times": ["structure search with the learned potential PET-MAD and D3 (20 atoms): 78 s on 16 vCPUs (AMD EPYC).", "r²SCAN+rVV10 potentials and edges of a bulk crystal in our DFT code (6 atoms): 7 s on 16 vCPUs (AMD EPYC).", "HSE06 band edges of a bulk crystal in our DFT code (6 atoms): 10 s on 16 vCPUs (AMD EPYC).", "r²SCAN+rVV10 relaxation of a slab in our DFT code, 3 runs (8 to 20 atoms): 17 to 48 s each on 16 vCPUs (Intel Xeon).", "r²SCAN+rVV10 single point of a slab in our DFT code, 3 runs (8 to 20 atoms): 8 to 73 s each on 16 vCPUs (AMD EPYC, Intel Xeon)."]}